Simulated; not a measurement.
{"formula": "Y2O2(SeO4)", "space_group": "I4_1/acd", "property": "orbital make-up of the electronic states", "method": {"name": "r²SCAN, with Löwdin's projections of the states", "program": "our DFT code", "known_error": "In our tests on 61 crystals, our DFT code and VASP agreed within 0.05 eV on a centre and 1 point on a share nine times in ten, but another choice of orbitals often changes a share by 10 to 60% of itself, and typically moves a centre by 0.1 eV, or by 0.3 for an early metal's d and 0.7 for a metal's p."}, "notes": ["Our DFT code projects the states on free atoms' orbitals, made orthogonal by Löwdin's method, and our own script averages over energy, so counts and shares are approximate.", "A shell's centre is the mean energy of the middle 80% of its filled states, over all its element's atoms, and its marks are the means around their 10% and 90% points. Its count includes its share of the bonds, so a formally empty shell has one too.", "What a shell has below the lowest energy that is counted, as in the 2s bands of N, O and F, is left out, so its count can be short.", "Energies are from the valence-band top, and states are counted down to −12 eV. A shell may have gaps between its marks, so its centre is a mean and needn't be a level. Weight in a distant band can pull a mark far out, and the centre too.", "The shares of the highest filled and the lowest empty state are means over any states that are degenerate with them. Those within 0.3 eV can differ, since a flatter band nearby can outweigh that state.", "The d shell of Y is wide enough to take in part of the neighbours' states, so its weight in the filled states can be too high.", "These states are calculated without spin–orbit coupling, which would split Se 4p.", "The remaining notes are on the crystal's structure and ground state.", "The gap in r²SCAN is typically 20 to 30% too narrow, by our tests."], "caution": "Some of these results are doubtful; see the notes after them.", "values": {"filled_shells": {"Y 4d": {"electrons_per_atom": 1.2, "centre_eV": -2.29, "lower_mark_eV": -5.1, "upper_mark_eV": -0.8}, "Se 4p": {"electrons_per_atom": 1.4, "centre_eV": -6.53, "lower_mark_eV": -7.1, "upper_mark_eV": -5.1}, "O 2p": {"electrons_per_atom": 4.9, "centre_eV": -2.52, "lower_mark_eV": -6.1, "upper_mark_eV": -0.6}}, "shares_within_0.3_eV_of_the_valence_band_top_percent": {"O 2p": 93, "Y 4d": 5, "the rest": 3}, "shares_within_0.3_eV_of_the_conduction_band_bottom_percent": {"O 2p": 41, "Y 4d": 2, "the rest": 57}, "shares_of_the_highest_filled_state_percent": {"O 2p": 93, "Y 4d": 5, "the rest": 2}, "shares_of_the_lowest_empty_state_percent": {"O 2p": 37, "the rest": 63}}, "structure": {"origin_choice": 2, "cell": {"a": 5.54, "c": 29.59}, "sites": [["Y", "16d", 0, 0.25, 0.0375], ["Se", "8a", 0, 0.25, 0.375], ["O", "16e", 0.2403, 0, 0.25], ["O", "32g", 0.1598, 0.0877, 0.8387]], "relaxed_in": "r²SCAN", "starting_structure": "a guess, made by putting other elements into another crystal's structure, and relaxing or resizing it with learned potentials"}, "ground_state": {"method": "r²SCAN", "program": "our DFT code", "energy_above_hull_meV_per_atom": 0, "magnetic_order": "none"}, "notes_on_the_results": {"notes": ["The rest of the states lies in shells that aren't named, such as most elements' outer s, or in no orbital, as between the atoms. At the conduction-band bottom it is so large that the named shells are a poor description. Most metals' empty p shells aren't projected on, so their neighbours' counts and shares take in part of that weight."]}, "run_times": {"this_property": ["Our DFT code, r²SCAN single point with density of states (36 atoms, 5×5×5 k-mesh, 10×10×10 k-mesh for the density of states): 60 s on 16 vCPUs (AMD EPYC)."]}}